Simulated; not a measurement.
{"property": "nucleation of a metal on a surface: a small cluster, flat against heaped", "metal": "In", "atoms": 5, "substrate": "Ru(0001)", "series": ["In clusters on Ru(0001), by the number of atoms", "Clusters of 5 atoms on Ru(0001), by the metal", "Clusters of 5 In atoms, by the substrate"], "slab": "The slab was cut from the bulk crystal, and its lowest 32 atoms are held. Its cell has 64 atoms.", "method": "Plane-wave PAW DFT, with a dipole correction, a 3×3 k-mesh and 0.15 eV of Gaussian smearing, from which the energies are extrapolated to none. r²SCAN+rVV10 (cutoff 450 eV) chose the structures. RPBE (420 eV) and PBEsol (420 eV) relaxed those again wherever they give a value, with no wider search. Each of these has its own lattice constant, with r²SCAN+rVV10's c/a. In the DFT code each final energy had a search for lower electronic states with collinear spins, which doesn't try every magnetic order. There is no spin–orbit, zero-point or thermal term, and no vibrations were calculated. The free atom is in each method's lowest state, which needn't be the real atom's.", "search": "The learned potentials PET-MAD-S v1.6.0 and PET-OMat-S v1.0.0 (with D3) relaxed 200 random, grown and altered starts, and any that split or came within 4.3 Å of its periodic image was dropped. r²SCAN+rVV10 at 450 eV on a 2×2 k-mesh shifted off Γ began to relax 15 of their low structures, and went on with 8, of which 3 had the full settings. A potential also chose some of the relaxations' steps, but every structure here ends on DFT's own forces (at most 0.06 eV/Å, or 0.08 in the other relaxed methods).", "definitions": "A cluster is heaped if an atom sits on top of others, or stands over 1.2 Å above one and clearly further from the slab, so an upright one counts. Any other is called flat, and can be tilted, puckered or even three-dimensional. Either may be a saddle. One under which a bond of the slab has parted counts apart, as reacted. Reactions, alloying and defects weren't searched for. But for their difference, the energies are of the lower of flat and heaped, and a positive binding is a gain.", "known_errors": "This method missed our own marks against measurements. In r²SCAN+rVV10, dimers' binding on metals had a median error of 47% (0.09 eV; always guessing the measured median gives 34%), too strong in 6 of 14, with the right sign in 10 of 11 changes over 0.1 eV. Lone atoms' binding, nearly all on metals, had a median error of 26% (0.53 eV; always guessing the measured median gives 15%), too strong in 21 of 26, with the right sign in 48 of 62 changes over 0.1 eV. Whether the flat cluster of six is the lower gave the observed wetting in 50 of 59 pairs, and wrongly said 'wets' in 9 and 'does not wet' in 0, while guessing that metals alone are wetted gets 50. No nitride, silica or passivated face was among these. A search of twice the effort from another seed, on 25 random pairs of this sort, ended over 0.1 eV lower for 8 of 129 structures and as much higher for 1 (by at most 1.2 eV, or 11% of that one's binding against free atoms). It found 6 forms that the first hadn't, and missed 3. With a denser mesh (and a metal one layer thicker) or a wider sheet, the binding per atom of 12 clusters of four against free atoms moved by at most 0.09 eV (2%). Heaped less flat moved by at most 0.11 eV (10% of its mean size), but for one case whose new search missed the lowest heap, by 2.0 eV.", "doubts": ["Some of these results are doubtful; see the notes after them."], "energies_eV": {"heaped less flat, for the whole cluster (positive if flat is lower)": {"r²SCAN+rVV10": 0.9, "RPBE": 0.66, "PBEsol": 0.85}, "binding per atom, against lone adatoms": {"r²SCAN+rVV10": 0.13, "RPBE": 0.04, "PBEsol": 0.13}, "binding of the last atom, against a lone adatom": {"r²SCAN+rVV10": 0.23, "RPBE": 0.07, "PBEsol": 0.19}, "binding per atom, against free atoms": {"r²SCAN+rVV10": 3.65, "RPBE": 2.74, "PBEsol": 3.64}, "binding against two clusters, of 3 and 2 atoms": {"r²SCAN+rVV10": 0.29, "RPBE": 0.07, "PBEsol": 0.23}}, "agreement_on_the_sign": {"heaped less flat, for the whole cluster (positive if flat is lower)": "all 3 methods agree", "binding per atom, against lone adatoms": "too close to tell, as a value is within 0.04 eV of zero"}, "changes_of_form": ["Of the heaped structures that r²SCAN+rVV10 followed, 3 became flat. So the one that is given may be barely stable, or a saddle."], "structures_in_r²SCAN+rVV10": {"surface_cell_ang": [[10.79, 0.0], [5.39, 9.34]], "flat": {"shape": "planar", "raised_atoms": 0, "distances_between_neighbours_ang": [2.98, 3.0, 3.04, 3.11, 3.2], "each_atom's_nearest_in_the_slab_ang": ["Ru 2.80, Ru 2.85, Ru 2.90", "Ru 2.71, Ru 2.83, Ru 2.85", "Ru 2.73, Ru 2.82, Ru 2.84", "Ru 2.71, Ru 2.81, Ru 2.86", "Ru 2.74, Ru 2.79, Ru 2.79"], "heights_over_the_clean_slab's_highest_atom_but_H_ang": [2.41, 2.32, 2.33, 2.31, 2.27], "largest_move_of_a_slab_atom_but_H_ang": 0.06, "bader_charge_e": 1.24, "atoms'_Hirshfeld_moments_muB": [0.0, 0.0, 0.0, 0.0, 0.0], "moment_of_the_cell_muB": 0.0, "work_function_eV": 4.51, "binding_within_the_cluster_lifted_off_and_frozen_eV": 6.33, "binding_of_that_frozen_cluster_to_the_slab_eV": 11.93, "distance_to_its_periodic_image_ang": 4.7, "atoms_from_its_middle_ang": ["In 0.68 0.94 0.08", "In -2.34 -2.22 -0.01", "In -2.30 0.98 0.01", "In 0.71 -2.17 -0.02", "In 3.26 2.47 -0.06"], "nearest_slab_atoms_ang": ["Ru -3.55 -2.98 -2.31", "Ru 1.92 -2.98 -2.31", "Ru -3.54 1.74 -2.31", "Ru 4.62 1.69 -2.31", "Ru 3.23 4.11 -2.31", "Ru 1.85 1.71 -2.34", "Ru 0.55 -0.58 -2.33", "Ru -2.18 -0.60 -2.33", "Ru -0.80 1.72 -2.29", "Ru -0.81 -2.98 -2.30"]}, "heaped": {"shape": "three-dimensional", "raised_atoms": 1, "distances_between_neighbours_ang": [2.9, 2.9, 2.9, 2.91, 3.32, 3.34, 3.67, 3.68], "each_atom's_nearest_in_the_slab_ang": ["Ru 2.61, Ru 2.86, Ru 2.94", "Ru 2.62, Ru 2.87, Ru 2.91", "Ru 2.62, Ru 2.87, Ru 2.92", "Ru 2.61, Ru 2.86, Ru 2.95", "Ru 3.99"], "heights_over_the_clean_slab's_highest_atom_but_H_ang": [2.3, 2.31, 2.31, 2.3, 3.81], "largest_move_of_a_slab_atom_but_H_ang": 0.07, "bader_charge_e": 1.08, "atoms'_Hirshfeld_moments_muB": [0.0, 0.0, 0.0, 0.0, 0.0], "moment_of_the_cell_muB": 0.0, "work_function_eV": 4.19, "binding_within_the_cluster_lifted_off_and_frozen_eV": 6.71, "binding_of_that_frozen_cluster_to_the_slab_eV": 10.66, "distance_to_its_periodic_image_ang": 6.0, "atoms_from_its_middle_ang": ["In -2.42 -0.54 -0.31", "In 2.42 0.52 -0.29", "In 0.77 -2.36 -0.29", "In -0.76 2.37 -0.31", "In -0.01 0.01 1.20"], "nearest_slab_atoms_ang": ["Ru -3.40 -1.21 -2.62", "Ru -0.65 3.55 -2.62", "Ru 3.43 1.17 -2.62", "Ru 0.70 -3.56 -2.62", "Ru -2.01 1.16 -2.57", "Ru 2.04 -1.18 -2.58", "Ru 0.70 1.15 -2.56", "Ru -0.64 -1.18 -2.56"]}}, "lone_adatom": {"binding_against_the_free_atom_eV": {"r²SCAN+rVV10": 3.52, "RPBE": 2.7, "PBEsol": 3.51}, "in_r²SCAN+rVV10": {"each_atom's_nearest_in_the_slab_ang": ["Ru 2.74, Ru 2.74, Ru 2.74"], "heights_over_the_clean_slab's_highest_atom_but_H_ang": [2.21], "largest_move_of_a_slab_atom_but_H_ang": 0.08, "bader_charge_e": 0.37, "atoms'_Hirshfeld_moments_muB": [0.0], "moment_of_the_cell_muB": 0.0, "work_function_eV": 4.76}}, "free_atom's_unpaired_electrons": {"r²SCAN+rVV10": 1.0, "RPBE": 1.0, "PBEsol": 1.0}, "clean_slab_in_r²SCAN+rVV10": {"work_function_eV": 5.15}, "other_runs": "Those of the lone adatom, the clean slab and the other references are in this pair's record of two atoms, and each smaller cluster's in its own.", "notes_on_the_results": {"doubts": ["With 4 and 5 In a learned potential gave a lower structure that came too near its periodic image, such as an endless chain, so a larger cell may hold a lower and longer shape.", "The program questioned the state or energy of the lone adatom in r²SCAN+rVV10 (unconfirmed_nonmagnetic_state), the flat cluster of 4 in r²SCAN+rVV10 (unconfirmed_nonmagnetic_state), the heaped cluster of 4 in r²SCAN+rVV10 (unconfirmed_nonmagnetic_state) and the heaped cluster in r²SCAN+rVV10 (unconfirmed_nonmagnetic_state)."]}, "run_times": ["search for a cluster's structures on the learned potential PET-MAD-S v1.6.0 (69 atoms): 261 s on 8 vCPUs (Intel Xeon).", "search for a cluster's structures on the learned potential PET-OMat-S v1.0.0 (69 atoms): 285 s on 8 vCPUs (AMD EPYC).", "r²SCAN+rVV10 points of a first look at a cluster (first steps chosen on PET-MAD-S v1.6.0, corrected to them), in the DFT code, 8 runs (69 atoms): 69 to 185 s each on 8 vCPUs (AMD EPYC, AMD EPYC 9755, Intel Xeon).", "r²SCAN+rVV10 points of a first look at a cluster (first steps chosen on PET-OMat-S v1.0.0, corrected to them), in the DFT code, 7 runs (69 atoms): 67 to 191 s each on 8 vCPUs (AMD EPYC, AMD EPYC 9755, Intel Xeon).", "r²SCAN+rVV10 points that relax a cluster (first steps chosen on PET-OMat-S v1.0.0, corrected to them), in the DFT code, 3 runs (69 atoms): 173 to 486 s each on 8 vCPUs (AMD EPYC 9755).", "r²SCAN+rVV10 points that relax a cluster (first steps chosen on PET-MAD-S v1.6.0, corrected to them), in the DFT code (69 atoms): 491 s on 8 vCPUs (AMD EPYC 9755).", "r²SCAN+rVV10 points that relax a cluster, with the search for lower states (first steps chosen on PET-OMat-S v1.0.0, corrected to them), in the DFT code, 2 runs (69 atoms): 2,144 to 3,050 s each on 16 vCPUs (AMD EPYC 9755, Intel Xeon).", "r²SCAN+rVV10 points that relax a cluster, with the search for lower states (first steps chosen on PET-MAD-S v1.6.0, corrected to them), in the DFT code (69 atoms): 1,753 s on 16 vCPUs (Intel Xeon 6975P-C).", "RPBE points that relax a cluster, with the search for lower states (first steps chosen on PET-OMat-S v1.0.0, corrected to them), in the DFT code, 2 runs (69 atoms): 392 to 426 s each on 16 vCPUs (AMD EPYC, Intel Xeon 6975P-C).", "PBEsol points that relax a cluster, with the search for lower states (first steps chosen on PET-OMat-S v1.0.0, corrected to them), in the DFT code, 2 runs (69 atoms): 223 to 349 s each on 16 vCPUs (Intel Xeon).", "r²SCAN+rVV10 single points of a cluster lifted off its slab, with the search for lower states, in the DFT code, 2 runs (5 atoms): 127 to 153 s each on 8 vCPUs (Intel Xeon)."]}